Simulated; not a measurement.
{"material": "P-31m BaSb₂O₆(10-12) on P-1 HfZrO₄(001) [baddeleyite (001)]", "family": "junctions of semiconductors and insulators", "design": {"substrate": "HfZrO4", "film": "BaSb2O6", "fit": 1}, "method": "One abrupt interface between two stoichiometric slabs in vacuum, at 0 K, with the film strained to the substrate. Indices are on the axes of each space group's standard setting. Each crystal was relaxed beforehand in r²SCAN+rVV10 in VASP. The learned potential PET-MAD ranked its faces and endings, and with D3 chose the arrangement, and but for magnetic metals and some other magnets set the film's thinning and inner displacements and each slab's far face, which DFT holds as they are. r²SCAN+rVV10 in our DFT code (PAW, 480 eV, dipole correction) relaxed up to 6 Å on each side of the interface, and the same atoms of each slab alone, for up to three pairs of endings. The values are those of the pair with the highest work of separation less the cost of its two cuts, which is the potential's less what the bare slabs gain in DFT. Band edges are those of the unstrained bulk crystals in HSE06, plus any spin–orbit shift from r²SCAN in VASP, lined up by the atoms' potentials in each slab's middle, and followed to the interface along any field there.", "check_against_measurements": {"summary": "The valence offsets were compared with published measurements on 103 pairs, whatever face was measured, and the conduction offsets on 40, many of them derived from measured gaps. They were 0.91 and 0.93 eV off (root mean square). Half of the valence offsets were within 0.38 eV, but 19 missed by over 1 eV, and the worst by 3.9 eV. Sorted afterwards, those with a face that is said to be made neutral by a partly filled plane, or with a warning of a field, did no better than predicting no change, and those with a gap of over 6 eV were about 1.2 eV off. The work and the dipole are unchecked. About a fifth of the library was added after this comparison: most of its magnets, ordered alloys and semimetals, every crystal of over 24 atoms, and those with Pr, Nd or a noble gas.", "properties": {"valence offset": {"bar": "missed, with a mean error in a change of 0.92 eV, against a bar of 0.35 and 1.76 for predicting no change", "least_change_taken_as_resolved": "0.95 eV"}, "conduction offset": {"bar": "missed, with a mean error in a change of 0.70 eV, against a bar of 0.35 and 1.42 for predicting no change", "least_change_taken_as_resolved": "0.95 eV"}}}, "warnings": ["HfZrO₄ is a small ordered cell, which stands for a crystal whose mixed atoms are usually disordered. Its gap and band edges may differ from a random one's by a few tenths of an eV.", "Nothing tests how far the two crystals would react in time, or whether this interface could be grown. Other faces, endings or oxygen contents can give very different values."], "caution": "Some of these results are doubtful; see the notes after them.", "substrate": {"formula": "HfZrO4", "space_group": "P-1", "lattice_lengths_A": [5.118, 5.194, 5.295], "face": "(001)", "cells_in_the_ending": 1, "outer_planes_before_relaxing": "O, HfO at 0.8 Å, ZrO at 1.5 Å, O₂ at 2.5 Å (the cut goes through a plane of O₂, and leaves it partly filled, with O)", "on_the_relaxed_bare_face": "each element's outermost atom lies at a depth of 0.0 Å for O, 0.9 Å for Hf and 1.1 Å for Zr", "hse06_gap_eV": 5.37, "r2scan_rvv10_gap_without_spin_orbit_coupling_eV": 4.29, "spin_orbit_coupling_included": true, "bare_ionisation_energy_eV": 8.36, "bare_electron_affinity_eV": 2.99}, "film": {"formula": "BaSb2O6", "space_group": "P-31m", "lattice_lengths_A": [5.313, 5.313, 5.758], "face": "(10-12)", "cells_in_the_ending": 1, "outer_planes_before_relaxing": "SbO, O at 0.4 Å, BaO₂ at 1.0 Å, SbO at 1.6 Å", "on_the_relaxed_bare_face": "each element's outermost atom lies at a depth of 0.0 Å for O, 0.9 Å for Sb and 1.6 Å for Ba", "note": "The lattice lengths are the unstrained crystal's, and the bare levels the strained film's.", "hse06_gap_eV": 4.87, "r2scan_rvv10_gap_without_spin_orbit_coupling_eV": 3.77, "spin_orbit_coupling_included": true, "bare_ionisation_energy_eV": 8.95, "bare_electron_affinity_eV": 4.08}, "fit": "1 cell of BaSb₂O₆(10-12) on 2 of HfZrO₄(001), with [1-210] along [100], in 53.2 Å² and 168 atoms; the film is strained by −3.6% and −4.3% in the plane and +5.1% along its normal", "values": {"valence_offset_eV": 0.62, "conduction_offset_eV": 0.12, "work_of_separation_J_per_m2": 1.61, "shortest_distance_across_A": 1.99, "interface_dipole_eV": 1.21, "alignment": "between types I and II, as the two conduction edges are nearly level"}, "standard_errors": {}, "definitions": {"valence_offset_eV": "The film's valence edge less the substrate's.", "conduction_offset_eV": "The film's conduction edge less the substrate's.", "work_of_separation_J_per_m2": "The energy to part the interface into two relaxed slabs, with the film still strained.", "shortest_distance_across_A": "The shortest distance between an atom of the substrate and one of the film.", "interface_dipole_eV": "How far joining raises the film's levels against the substrate's, from where a common vacuum level puts them."}, "search": ["the learned potential PET-MAD, with D3's dispersion, relaxed 32 placings of 2 pairs of endings, and has a work of separation of 1.61 J/m² for this one", "HfZrO₄ ends, before relaxing and in one cell of its face, in O, HfO at 0.8 Å, ZrO at 1.5 Å, O₂ at 2.5 Å (the cut goes through a plane of O₂, and leaves it partly filled, with O)", "BaSb₂O₆ ends, before relaxing and in one cell of its face, in SbO, O at 0.4 Å, BaO₂ at 1.0 Å, SbO at 1.6 Å", "HfZrO₄'s indices are on its ordered cell's axes, and its (001) is the (001) face of its parent baddeleyite"], "other_endings": ["in the same DFT with HfZrO₄ ending in O, ZrO at 0.8 Å, HfO at 1.6 Å, O₂ at 2.5 Å (the cut goes through a plane of O₂, and leaves it partly filled, with O), which ranks 0.27 J/m² behind: valence offset −0.97 eV, conduction offset −1.47 eV, dipole −0.32 eV and work of separation 1.28 J/m², with a bare ionisation energy of 8.30 eV for HfZrO₄ and Sb–O nearest across (its joined cell's furthest atom, of O, moved 1.09 Å)"], "bonding": "shortest distance across 1.99 Å (Sb–O, the film's atom first); contacts within 1.17 times their covalent radii and 0.7 Å of both atoms' shortest: Sb–O 3.8 per nm² at 1.99–2.16 Å, O–Hf 3.8 per nm² at 2.16–2.40 Å, O–Zr 1.9 per nm² at 2.21 Å, Ba–O 3.8 per nm² at 2.77–3.03 Å", "structure": {"cell_A": [[5.118, 0.0, 0.0], [0.025, 10.387, 0.0], [0.0, 0.0, 56.0]], "symbols": "O O Hf Zr O O O O Zr Hf O O O O Hf Zr O O O O Zr Hf O O O O Hf Zr O O O O Zr Hf O O O O Hf Zr O O O O Zr Hf O O O O Hf Zr O O O O Zr Hf O O O O Hf Zr O O O O Zr Hf O O O O Hf Zr O O O O Zr Hf O O O O Hf Zr O O O O Zr Hf O O O Sb O O Ba O O Sb O O Sb O O Ba O O Sb O O Sb O O Ba O O Sb O O Sb O O Ba O O Sb O O Sb O O Ba O O Sb O O Sb O O Ba O O Sb O O Sb O O Ba O O Sb O O Sb O O Ba O O Sb O", "substrate_atoms": 96, "positions_from_the_learned_potential_A": [[3.24, 4.13, 7.13], [0.47, 1.61, 7.45], [2.01, 2.87, 8.05], [4.38, 0.22, 8.26], [0.77, 4.18, 8.79], [2.8, 1.34, 9.19], [3.16, 3.84, 9.71], [5.11, 0.97, 10.23], [1.68, 5.0, 10.62], [3.93, 2.41, 11.0], [0.48, 3.55, 11.37], [2.36, 1.33, 11.96], [2.82, 3.97, 12.27], [4.67, 1.77, 12.94], [1.28, 2.84, 13.22], [3.49, 0.25, 13.65], [0.11, 4.36, 13.92], [1.91, 1.38, 14.64], [2.42, 3.87, 14.85], [4.22, 0.89, 15.56], [0.84, 5.0, 15.84], [3.05, 2.41, 16.27], [4.78, 3.48, 16.54], [1.48, 1.3, 17.25], [1.98, 3.94, 17.46], [3.81, 1.76, 18.17], [0.41, 2.83, 18.44], [2.62, 0.24, 18.87], [4.36, 4.34, 19.15], [1.04, 1.37, 19.86], [1.56, 3.86, 20.08], [3.35, 0.88, 20.79], [5.09, 4.99, 21.06], [2.19, 2.4, 21.49], [3.91, 3.47, 21.77], [0.63, 1.28, 22.46], [1.13, 3.92, 22.7], [2.95, 1.73, 23.39], [4.67, 2.82, 23.68], [1.74, 0.25, 24.11], [3.6, 4.36, 24.4], [0.19, 1.37, 25.06], [0.77, 3.86, 25.33], [2.48, 0.9, 25.99], [4.44, 5.07, 26.35], [1.26, 2.37, 26.72], [3.04, 3.5, 26.93], [4.81, 1.37, 27.59], [3.25, 9.33, 7.13], [0.48, 6.81, 7.45], [2.02, 8.06, 8.05], [4.39, 5.41, 8.26], [0.78, 9.37, 8.79], [2.82, 6.53, 9.19], [3.17, 9.04, 9.71], [5.12, 6.17, 10.23], [1.69, 10.2, 10.62], [3.94, 7.61, 11.0], [0.49, 8.74, 11.37], [2.37, 6.52, 11.96], [2.83, 9.17, 12.27], [4.68, 6.96, 12.94], [1.29, 8.03, 13.22], [3.5, 5.44, 13.65], [0.12, 9.55, 13.92], [1.92, 6.57, 14.64], [2.43, 9.06, 14.85], [4.23, 6.09, 15.56], [0.85, 10.19, 15.84], [3.06, 7.6, 16.27], [4.79, 8.67, 16.54], [1.5, 6.49, 17.25], [1.99, 9.14, 17.46], [3.82, 6.95, 18.17], [0.43, 8.02, 18.44], [2.64, 5.43, 18.87], [4.38, 9.54, 19.15], [1.06, 6.56, 19.86], [1.57, 9.05, 20.08], [3.37, 6.08, 20.79], [5.11, 10.18, 21.06], [2.2, 7.59, 21.49], [3.93, 8.66, 21.77], [0.66, 6.47, 22.45], [1.11, 9.12, 22.75], [2.98, 6.92, 23.37], [4.66, 8.02, 23.69], [1.86, 5.37, 24.06], [3.41, 9.42, 24.51], [0.33, 6.54, 24.99], [0.59, 9.1, 25.48], [2.71, 6.14, 26.02], [4.07, 10.17, 26.47], [1.48, 7.6, 26.53], [2.97, 8.72, 27.29], [0.17, 6.6, 27.59], [1.7, 6.8, 48.42], [1.29, 4.96, 47.94], [0.35, 3.68, 48.87], [4.49, 8.58, 47.55], [1.03, 1.58, 47.26], [2.55, 3.95, 46.99], [1.91, 9.48, 46.93], [0.94, 7.73, 46.78], [0.29, 5.83, 46.49], [4.08, 0.56, 45.89], [3.53, 9.03, 45.87], [2.53, 7.33, 45.69], [1.84, 1.89, 44.83], [3.53, 5.17, 44.78], [5.12, 8.19, 45.04], [4.43, 2.81, 44.24], [3.46, 1.09, 44.05], [2.89, 9.6, 44.04], [1.52, 4.27, 43.25], [0.91, 2.39, 43.15], [5.05, 0.69, 42.97], [4.43, 5.69, 42.29], [0.92, 8.82, 42.31], [2.5, 1.57, 42.34], [1.88, 6.57, 41.65], [0.9, 4.86, 41.46], [0.28, 2.99, 41.37], [4.1, 8.0, 40.68], [3.48, 6.13, 40.59], [2.5, 4.42, 40.41], [1.88, 9.42, 39.72], [3.46, 2.17, 39.75], [5.07, 5.3, 39.77], [4.45, 10.3, 39.08], [3.47, 8.6, 38.9], [2.85, 6.72, 38.81], [1.52, 1.35, 38.12], [0.93, 9.86, 38.02], [5.07, 8.16, 37.84], [4.42, 2.76, 37.15], [0.91, 5.9, 37.18], [2.52, 9.03, 37.2], [1.87, 3.64, 36.52], [0.89, 1.94, 36.33], [0.28, 0.06, 36.24], [4.09, 5.08, 35.55], [3.47, 3.2, 35.46], [2.49, 1.5, 35.27], [1.87, 6.5, 34.59], [3.48, 9.63, 34.61], [5.07, 2.38, 34.64], [4.43, 7.37, 33.98], [3.47, 5.67, 33.77], [2.8, 3.82, 33.68], [1.41, 8.91, 32.98], [0.91, 7.0, 32.92], [5.08, 5.26, 32.7], [4.18, 10.22, 31.99], [1.34, 3.42, 31.52], [2.51, 6.18, 32.08], [1.68, 0.85, 31.41], [0.7, 9.52, 31.21], [0.26, 7.57, 31.14], [4.3, 2.09, 30.4], [3.24, 0.41, 30.29], [2.23, 9.13, 30.06], [3.06, 4.39, 29.61], [3.46, 6.9, 29.61], [4.76, 9.78, 29.49], [0.28, 3.85, 27.93], [3.81, 2.93, 28.67], [2.38, 1.53, 28.73]], "relaxed_positions_A": [[3.24, 4.13, 7.13], [0.47, 1.61, 7.45], [2.01, 2.87, 8.05], [4.38, 0.22, 8.26], [0.77, 4.18, 8.79], [2.8, 1.34, 9.19], [3.16, 3.84, 9.71], [5.11, 0.97, 10.23], [1.68, 5.0, 10.62], [3.93, 2.41, 11.0], [0.48, 3.55, 11.37], [2.36, 1.33, 11.96], [2.82, 3.97, 12.27], [4.67, 1.77, 12.94], [1.28, 2.84, 13.22], [3.49, 0.25, 13.65], [0.11, 4.36, 13.92], [1.91, 1.38, 14.64], [2.42, 3.87, 14.85], [4.22, 0.89, 15.56], [0.84, 5.0, 15.84], [3.05, 2.41, 16.27], [4.78, 3.48, 16.54], [1.48, 1.3, 17.25], [1.98, 3.94, 17.46], [3.81, 1.76, 18.17], [0.41, 2.83, 18.44], [2.62, 0.24, 18.87], [4.36, 4.34, 19.15], [1.04, 1.37, 19.86], [1.56, 3.86, 20.08], [3.35, 0.88, 20.79], [5.09, 4.99, 21.06], [2.19, 2.4, 21.49], [3.91, 3.47, 21.77], [0.62, 1.28, 22.46], [1.14, 3.92, 22.7], [2.95, 1.73, 23.39], [4.67, 2.82, 23.68], [1.73, 0.26, 24.12], [3.6, 4.37, 24.39], [0.19, 1.38, 25.05], [0.78, 3.87, 25.33], [2.47, 0.9, 25.98], [4.44, 5.07, 26.36], [1.27, 2.36, 26.73], [3.03, 3.52, 26.94], [4.81, 1.37, 27.59], [3.25, 9.33, 7.13], [0.48, 6.81, 7.45], [2.02, 8.06, 8.05], [4.39, 5.41, 8.26], [0.78, 9.37, 8.79], [2.82, 6.53, 9.19], [3.17, 9.04, 9.71], [5.12, 6.17, 10.23], [1.69, 10.2, 10.62], [3.94, 7.61, 11.0], [0.49, 8.74, 11.37], [2.37, 6.52, 11.96], [2.83, 9.17, 12.27], [4.68, 6.96, 12.94], [1.29, 8.03, 13.22], [3.5, 5.44, 13.65], [0.12, 9.55, 13.92], [1.92, 6.57, 14.64], [2.43, 9.06, 14.85], [4.23, 6.09, 15.56], [0.85, 10.19, 15.84], [3.06, 7.6, 16.27], [4.79, 8.67, 16.54], [1.5, 6.49, 17.25], [1.99, 9.14, 17.46], [3.82, 6.95, 18.17], [0.43, 8.02, 18.44], [2.64, 5.43, 18.87], [4.38, 9.54, 19.15], [1.06, 6.56, 19.86], [1.57, 9.05, 20.08], [3.37, 6.08, 20.79], [5.11, 10.18, 21.06], [2.2, 7.59, 21.49], [3.93, 8.66, 21.77], [0.66, 6.46, 22.44], [1.11, 9.12, 22.75], [2.98, 6.92, 23.37], [4.65, 8.03, 23.69], [1.86, 5.37, 24.07], [3.41, 9.43, 24.5], [0.33, 6.55, 24.99], [0.59, 9.11, 25.47], [2.7, 6.14, 26.01], [4.07, 10.18, 26.47], [1.47, 7.59, 26.54], [2.97, 8.72, 27.26], [0.17, 6.6, 27.58], [1.69, 6.82, 48.41], [1.28, 4.99, 47.93], [0.34, 3.7, 48.86], [4.49, 8.6, 47.54], [1.02, 1.6, 47.25], [2.54, 3.98, 46.98], [1.91, 9.5, 46.92], [0.94, 7.75, 46.77], [0.28, 5.85, 46.48], [4.08, 0.59, 45.88], [3.53, 9.05, 45.86], [2.53, 7.35, 45.68], [1.83, 1.91, 44.82], [3.52, 5.19, 44.77], [5.11, 8.22, 45.03], [4.43, 2.83, 44.23], [3.45, 1.11, 44.04], [2.89, 9.62, 44.03], [1.51, 4.29, 43.24], [0.9, 2.41, 43.14], [5.05, 0.71, 42.96], [4.42, 5.71, 42.27], [0.91, 8.84, 42.3], [2.5, 1.59, 42.33], [1.88, 6.59, 41.64], [0.9, 4.89, 41.45], [0.28, 3.01, 41.36], [4.09, 8.02, 40.67], [3.48, 6.15, 40.58], [2.5, 4.45, 40.4], [1.87, 9.44, 39.71], [3.46, 2.19, 39.74], [5.07, 5.32, 39.76], [4.45, 10.32, 39.07], [3.46, 8.62, 38.89], [2.85, 6.74, 38.8], [1.52, 1.37, 38.1], [0.93, 9.88, 38.01], [5.06, 8.18, 37.83], [4.41, 2.79, 37.14], [0.91, 5.92, 37.17], [2.52, 9.05, 37.19], [1.87, 3.67, 36.51], [0.89, 1.96, 36.32], [0.27, 0.09, 36.23], [4.08, 5.1, 35.54], [3.47, 3.23, 35.45], [2.49, 1.52, 35.26], [1.86, 6.52, 34.57], [3.48, 9.65, 34.6], [5.06, 2.4, 34.63], [4.42, 7.4, 33.96], [3.47, 5.69, 33.77], [2.81, 3.85, 33.67], [1.41, 8.92, 32.95], [0.91, 7.01, 32.91], [5.07, 5.29, 32.69], [4.17, 10.22, 31.96], [1.32, 3.42, 31.57], [2.5, 6.19, 32.09], [1.67, 0.85, 31.37], [0.69, 9.52, 31.18], [0.27, 7.58, 31.12], [4.29, 2.08, 30.38], [3.23, 0.4, 30.27], [2.21, 9.15, 30.02], [3.04, 4.38, 29.61], [3.45, 6.9, 29.64], [4.74, 9.78, 29.47], [0.27, 3.85, 27.93], [3.81, 2.93, 28.68], [2.38, 1.54, 28.7]], "largest_force_eV_per_A": 0.074}, "notes_on_the_results": {"warnings": ["HfZrO₄'s bare levels, and so the dipole, are those of its partly filled plane, and may be far from a real surface's. So may the line-up, where the crystals hardly bond.", "The joined cell has rearranged, moving an atom of O in BaSb₂O₆ by 1.4 Å, and another search could end elsewhere."]}, "run_times": ["structure search with the learned potential PET-MAD and D3 (168 atoms): 369 s on 16 vCPUs (Intel Xeon).", "r²SCAN+rVV10 potentials and edges of a bulk crystal in our DFT code, 2 runs (9 to 12 atoms): 5 to 6 s each on 16 vCPUs (AMD EPYC).", "HSE06 band edges of a bulk crystal in our DFT code, 2 runs (9 to 12 atoms): 8 to 9 s each on 16 vCPUs (AMD EPYC).", "r²SCAN+rVV10 relaxation of a slab in our DFT code, 5 runs (72 to 168 atoms): 99 to 842 s each on 16 vCPUs (Intel Xeon).", "r²SCAN+rVV10 single point of a slab in our DFT code, 5 runs (72 to 168 atoms): 45 to 293 s each on 16 vCPUs (Intel Xeon)."]}